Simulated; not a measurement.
{"material": "Fm-3m TiC(100) on Ia-3 In₂O₃(100)", "family": "metals on semiconductors and insulators", "design": {"substrate": "In2O3", "film": "TiC", "fit": 1}, "method": "One abrupt interface between two stoichiometric slabs in vacuum, at 0 K, with the film strained to the substrate. Indices are on the axes of each space group's standard setting. Each crystal was relaxed beforehand in r²SCAN+rVV10 in VASP. The learned potential PET-MAD ranked its faces and endings, and with D3 chose the arrangement, and but for magnetic metals and some other magnets set the film's thinning and inner displacements and each slab's far face, which DFT holds as they are. r²SCAN+rVV10 in our DFT code (PAW, 480 eV, dipole correction) relaxed up to 6 Å on each side of the interface, and the same atoms of each slab alone, for up to three pairs of endings. The values are those of the pair with the highest work of separation less the cost of its two cuts, which is the potential's less what the bare slabs gain in DFT. That pair's bare substrate is then looked up in a table, made once beforehand, of the slabs that this library's calculations relaxed for the same cut of that face. The lowest in the same cell and on the same k-mesh is taken, unless one on another mesh, or in a smaller cell that tiles this one, is clearly lower. Any with more paired anions is passed over. The table's slab is run as it stands, in this cell and on this k-mesh, and here it's 0.41 J/m² lower than the search's own. So the work of separation, the substrate's bare levels and the dipole are that slab's. The bare film is the search's own, and may not be its lowest. The field that carries the joined cell's band edges to the interface is still fitted with the search's own slab. Band edges are those of the unstrained bulk crystals in HSE06, plus any spin–orbit shift, lined up by the atoms' potentials in each slab's middle, and followed to the interface along any field there. The spin–orbit shifts of In₂O₃ are from r²SCAN in VASP.", "check_against_measurements": {"summary": "The barriers were compared with published measurements on 249 pairs, whatever face was measured and with a pair's two barriers related by its measured gap, and were 0.45 eV off for electrons and 0.53 for holes (root mean square), with the largest misses on wide gaps. Their differences between two substrates under one metal beat predicting none, though for electrons only narrowly without the gaps of over 5 eV, but those between two metals on one substrate didn't: they were 0.44 eV off against 0.38, though 70% of those measured at 0.2 eV or more had the right sign. The works were compared with those of 62 pairs, mostly from liquid drops on ceramics or glass and then raised by 28% (the median by which the solid metals' calculated surface energies exceed their liquids' measured surface tensions), and were 0.76 J/m² too high on average, most of all on nitrides, SiC and diamond, and their differences were worse than predicting none (1.04 against 0.54 J/m²). The dipole is unchecked. Where two metals' barriers were calculated to differ by 0.65 eV or more, the measured difference was typically a third of that, so a ranking of metals is the calculation's, and may not hold in real contacts. The 25 electron barriers that were calculated at 0.6 eV or less, with 1.5 eV or more for holes, were 0.5 eV too low on average. About a fifth of the library was added after this comparison: most of its magnets, ordered alloys and semimetals, every crystal of over 24 atoms, and those with Pr, Nd or a noble gas. Eleven electron barriers with those metals, seven of them Cr's, were then 0.77 eV off, or 0.43 without Cr on BN, which was 2.2 eV too low. Three more were stopped unfinished.", "properties": {"electron barrier": {"bar": "missed, with an error in a change of substrate of 0.63 eV, against a bar of 0.40 and 1.31 for predicting no change", "least_change_taken_as_resolved": "0.65 eV"}, "hole barrier": {"bar": "missed, with an error in a change of substrate of 0.80 eV, against a bar of 0.40 and 1.71 for predicting no change", "least_change_taken_as_resolved": "0.8 eV"}}, "failed": {"a barrier's change between two metals on one substrate": "an error of 0.44 eV, against a bar of 0.40 and 0.38 for predicting no change", "work of separation": "an error in a change of 1.04 J/m², against a bar of 0.45 and 0.54 for predicting no change"}}, "known_limit": "Against measurements of liquid metals on crystals with a gap, this method's works of separation did worse than predicting no change. They are those of ideal, clean faces, and can be many times the measured ones, above all on diamond, SiC and nitrides.", "warnings": ["Only those faces of In₂O₃ that have small cells were tried, so it may have one of lower energy.", "Nothing tests how far the two crystals would react in time, or whether this interface could be grown. Other faces, endings or oxygen contents can give very different values."], "caution": "Some of these results are doubtful; see the notes after them.", "substrate": {"formula": "In2O3", "space_group": "Ia-3", "lattice_lengths_A": [10.15, 10.15, 10.15], "face": "(100)", "cells_in_the_ending": 1, "outer_planes_before_relaxing": "O, In₂ at 1.2 Å, In₂ at 1.5 Å, O₇ at 2.4 Å (the cut goes through a plane of O₈, and leaves it partly filled, with O)", "on_the_relaxed_bare_face": "each element's outermost atom lies at a depth of 0.0 Å for O and 1.2 Å for In", "hse06_gap_eV": 2.6, "r2scan_rvv10_gap_without_spin_orbit_coupling_eV": 1.61, "spin_orbit_coupling_included": true, "bare_ionisation_energy_eV": 8.23, "bare_electron_affinity_eV": 5.63}, "film": {"formula": "TiC", "space_group": "Fm-3m", "lattice_lengths_A": [4.326, 4.326, 4.326], "face": "(100)", "cells_in_the_ending": 1, "outer_planes_before_relaxing": "TiC, TiC at 2.2 Å", "on_the_relaxed_bare_face": "each element's outermost atom lies at a depth of 0.0 Å for C and 0.1 Å for Ti", "note": "The lattice lengths are the unstrained crystal's, and the bare levels the strained film's.", "bare_work_function_eV": 4.72}, "fit": "10 cells of TiC(100) on 1 of In₂O₃(100), with [021] along [001], in 103.0 Å² and 280 atoms; the film is strained by +4.9% and +4.9% in the plane and −2.1% along its normal", "values": {"electron_barrier_eV": -0.08, "hole_barrier_eV": 2.69, "work_of_separation_J_per_m2": 1.29, "shortest_distance_across_A": 1.36, "interface_dipole_eV": -0.83}, "standard_errors": {"electron_barrier_eV": 0.2, "hole_barrier_eV": 0.2, "interface_dipole_eV": 0.2}, "definitions": {"electron_barrier_eV": "The substrate's conduction edge less the Fermi level.", "hole_barrier_eV": "The Fermi level less the substrate's valence edge.", "work_of_separation_J_per_m2": "The energy to part the interface into two relaxed slabs, with the film still strained.", "shortest_distance_across_A": "The shortest distance between an atom of the substrate and one of the film.", "interface_dipole_eV": "How far joining raises the film's levels against the substrate's, from where a common vacuum level puts them.", "standard_errors": "Rough allowances for tied endings, a field in a slab, charge in r²SCAN's bands or a semimetal's gap on the k-mesh. They aren't statistical, and leave out the method's own error."}, "search": ["the learned potential PET-MAD, with D3's dispersion, relaxed 32 placings of 2 pairs of endings, and has a work of separation of 1.95 J/m² for this one, against its own bare slabs", "In₂O₃ ends, before relaxing and in one cell of its face, in O, In₂ at 1.2 Å, In₂ at 1.5 Å, O₇ at 2.4 Å (the cut goes through a plane of O₈, and leaves it partly filled, with O)", "TiC ends, before relaxing and in one cell of its face, in TiC, TiC at 2.2 Å"], "other_endings": ["with In₂O₃ ending in O₂, In₂ at 1.2 Å, In₂ at 1.5 Å, O₆ at 2.3 Å (the cut goes through a plane of O₈, and leaves it partly filled, with O₂), the search's own cells rank 0.19 J/m² behind in the same DFT, and that pair was taken no further"], "bonding": "shortest distance across 1.36 Å (C–O, the film's atom first); contacts within 1.17 times their covalent radii and 0.7 Å of both atoms' shortest: C–O 1.0 per nm² at 1.36 Å, Ti–O 1.9 per nm² at 1.86–2.59 Å, C–In 3.9 per nm² at 2.19–2.28 Å, Ti–In 3.9 per nm² at 2.68–2.87 Å", "structure": {"cell_A": [[10.15, 0.0, 0.0], [0.0, 10.15, 0.0], [0.0, 0.0, 48.0]], "symbols": "O In In In In O O O O O O O O O O O In In In In In In In In O O O O O O O O O O O O In In In In In In In In O O O O O O O O O O O O In In In In In In In In O O O O O O O O O O O O In In In In In In In In O O O O O O O O O O O O In In In In In In In In O O O O O O O O O O O O In In In In In In In In O O O O O O O O O O O O In In In In In In In In O O O O O O O O O O O In In In In O Ti C Ti C Ti C Ti C Ti C Ti C Ti C Ti C Ti C Ti C Ti C Ti C Ti C Ti C Ti C Ti C Ti C Ti C Ti C Ti C Ti C Ti C Ti C Ti C Ti C Ti C Ti C Ti C Ti C Ti C Ti C Ti C Ti C Ti C Ti C Ti C Ti C Ti C Ti C Ti C Ti C Ti C Ti C Ti C Ti C Ti C Ti C Ti C Ti C Ti C Ti C Ti C Ti C Ti C Ti C Ti C Ti C Ti C Ti C Ti C", "substrate_atoms": 160, "positions_from_the_learned_potential_A": [[9.06, 6.18, 7.26], [4.91, 7.55, 8.78], [9.81, 7.58, 8.47], [2.46, 0.05, 9.0], [8.01, 5.12, 8.67], [1.59, 8.31, 8.91], [9.25, 3.57, 9.47], [6.76, 7.0, 9.02], [3.76, 1.6, 9.36], [3.71, 6.11, 9.56], [8.89, 9.05, 9.55], [6.85, 0.97, 9.56], [6.5, 4.15, 9.75], [1.1, 1.17, 10.01], [9.12, 6.37, 10.14], [4.01, 9.01, 9.86], [7.69, 7.78, 10.86], [7.72, 2.53, 10.58], [2.57, 2.4, 10.93], [2.56, 7.49, 10.81], [5.23, 0.53, 10.7], [10.04, 4.73, 11.01], [10.08, 9.92, 10.98], [5.19, 5.23, 10.9], [9.01, 1.28, 11.87], [3.97, 3.8, 11.8], [6.16, 8.99, 11.78], [1.17, 6.22, 11.82], [3.58, 1.02, 12.18], [1.59, 8.98, 12.06], [6.66, 6.25, 12.12], [8.54, 3.94, 12.24], [3.91, 6.59, 12.26], [6.3, 1.67, 12.24], [8.94, 8.68, 12.4], [1.24, 3.5, 12.17], [2.58, 5.07, 13.05], [7.54, 0.09, 13.04], [9.78, 2.54, 13.4], [0.34, 7.61, 13.38], [5.43, 7.64, 13.35], [4.77, 2.49, 13.4], [7.59, 5.09, 13.71], [2.55, 10.12, 13.7], [6.28, 3.51, 14.48], [3.87, 8.58, 14.48], [1.2, 1.57, 14.48], [8.95, 6.64, 14.48], [6.64, 9.04, 14.57], [8.58, 1.11, 14.57], [3.51, 3.96, 14.57], [1.57, 6.19, 14.57], [1.11, 8.95, 14.93], [6.19, 6.28, 14.93], [3.96, 1.2, 14.93], [9.04, 3.87, 14.93], [2.54, 2.54, 15.9], [2.54, 7.61, 15.9], [7.61, 7.61, 15.9], [7.61, 2.54, 15.9], [0.0, 5.42, 15.9], [5.08, 9.81, 15.9], [5.08, 4.73, 15.9], [0.0, 0.34, 15.9], [3.96, 6.28, 16.87], [9.04, 8.95, 16.87], [1.11, 3.87, 16.87], [6.19, 1.2, 16.87], [8.58, 6.19, 17.24], [6.64, 3.96, 17.24], [1.57, 1.11, 17.24], [3.51, 9.04, 17.24], [8.95, 1.57, 17.33], [1.2, 6.64, 17.33], [3.87, 3.51, 17.33], [6.28, 8.58, 17.33], [7.61, 0.0, 18.1], [2.54, 5.08, 18.1], [4.73, 7.61, 18.44], [5.42, 2.54, 18.44], [0.34, 2.54, 18.44], [9.81, 7.61, 18.44], [2.54, 0.0, 18.78], [7.61, 5.08, 18.78], [1.2, 8.58, 19.55], [8.95, 3.51, 19.55], [6.28, 6.64, 19.55], [3.87, 1.57, 19.55], [1.57, 3.96, 19.64], [3.51, 6.19, 19.64], [8.58, 9.04, 19.64], [6.64, 1.11, 19.64], [6.19, 3.87, 20.01], [1.11, 1.2, 20.01], [9.04, 6.28, 20.01], [3.96, 8.95, 20.01], [7.61, 7.61, 20.98], [7.61, 2.54, 20.98], [2.54, 2.54, 20.98], [2.54, 7.61, 20.98], [5.08, 0.34, 20.98], [0.0, 4.73, 20.98], [0.0, 9.81, 20.98], [5.08, 5.42, 20.98], [9.04, 1.2, 21.95], [3.96, 3.87, 21.95], [6.19, 8.95, 21.95], [1.11, 6.28, 21.95], [3.51, 1.11, 22.32], [1.57, 9.04, 22.32], [6.64, 6.19, 22.32], [8.58, 3.96, 22.32], [3.87, 6.64, 22.41], [6.28, 1.57, 22.41], [8.95, 8.58, 22.41], [1.2, 3.51, 22.41], [2.53, 5.06, 23.18], [7.58, 0.0, 23.15], [9.82, 2.54, 23.45], [0.35, 7.59, 23.52], [5.35, 7.69, 23.51], [4.73, 2.51, 23.47], [7.68, 5.15, 23.81], [2.57, 10.07, 23.84], [6.28, 3.61, 24.46], [3.83, 8.52, 24.86], [1.2, 1.47, 24.44], [8.94, 6.68, 24.85], [6.5, 9.15, 24.74], [8.55, 1.15, 24.63], [3.5, 3.89, 24.75], [1.59, 6.17, 24.74], [1.12, 8.85, 25.07], [6.22, 6.4, 25.02], [4.01, 1.12, 25.06], [9.1, 3.95, 25.05], [2.52, 2.36, 25.92], [2.47, 7.66, 26.32], [7.44, 7.76, 26.04], [7.61, 2.64, 25.87], [0.09, 5.46, 26.06], [4.9, 9.77, 26.3], [5.09, 4.87, 25.83], [10.06, 0.2, 25.84], [3.89, 6.12, 26.95], [8.9, 8.91, 26.92], [1.11, 3.8, 26.91], [6.22, 1.24, 26.92], [6.64, 4.15, 27.1], [1.48, 0.89, 27.05], [3.22, 9.26, 27.82], [8.89, 1.59, 27.24], [1.16, 6.58, 27.63], [3.55, 3.03, 27.74], [6.12, 8.64, 27.67], [7.64, 0.01, 28.01], [2.56, 4.95, 28.01], [5.54, 2.77, 28.17], [0.45, 2.24, 28.16], [9.41, 5.01, 29.07], [9.71, 5.72, 40.66], [0.58, 3.69, 40.74], [0.58, 3.69, 38.62], [9.71, 5.72, 38.63], [9.71, 5.72, 36.5], [0.58, 3.69, 36.51], [0.59, 3.71, 34.4], [9.71, 5.73, 34.38], [9.69, 5.75, 32.26], [0.56, 3.73, 32.31], [0.52, 3.74, 30.37], [9.68, 5.74, 30.16], [0.58, 8.77, 40.66], [1.59, 6.74, 40.74], [1.59, 6.74, 38.62], [0.58, 8.77, 38.63], [0.58, 8.77, 36.5], [1.6, 6.74, 36.51], [1.6, 6.75, 34.38], [0.58, 8.76, 34.38], [0.68, 8.79, 32.26], [1.6, 6.78, 32.22], [1.62, 6.89, 30.15], [0.57, 8.76, 30.12], [1.59, 1.66, 40.66], [2.61, 9.78, 40.74], [2.61, 9.78, 38.62], [1.59, 1.66, 38.63], [1.59, 1.66, 36.5], [2.61, 9.78, 36.51], [2.63, 9.78, 34.4], [1.6, 1.66, 34.38], [1.64, 1.61, 32.29], [2.64, 9.78, 32.26], [2.82, 9.68, 29.56], [1.54, 1.75, 30.11], [6.67, 6.74, 40.66], [7.69, 4.71, 40.74], [7.68, 4.71, 38.62], [6.67, 6.74, 38.63], [6.67, 6.74, 36.5], [7.69, 4.71, 36.51], [7.67, 4.72, 34.39], [6.66, 6.73, 34.37], [6.66, 6.75, 32.26], [7.66, 4.71, 32.25], [7.62, 4.68, 30.2], [6.67, 6.71, 30.12], [7.68, 9.78, 40.66], [8.7, 7.75, 40.74], [8.7, 7.75, 38.62], [7.68, 9.78, 38.63], [7.68, 9.78, 36.5], [8.7, 7.75, 36.51], [8.71, 7.75, 34.39], [7.68, 9.77, 34.38], [7.64, 9.73, 32.31], [8.69, 7.76, 32.24], [8.74, 7.85, 30.24], [7.73, 9.79, 30.17], [8.7, 2.68, 40.66], [9.72, 0.65, 40.74], [9.71, 0.65, 38.62], [8.7, 2.68, 38.63], [8.7, 2.68, 36.5], [9.72, 0.65, 36.51], [9.73, 0.64, 34.4], [8.7, 2.68, 34.4], [8.7, 2.7, 32.34], [9.75, 0.64, 32.3], [9.74, 0.63, 30.35], [8.67, 2.61, 30.25], [3.62, 7.75, 40.66], [4.64, 5.72, 40.74], [4.64, 5.72, 38.62], [3.62, 7.75, 38.63], [3.62, 7.75, 36.5], [4.64, 5.72, 36.51], [4.63, 5.73, 34.38], [3.63, 7.75, 34.37], [3.63, 7.83, 32.24], [4.63, 5.72, 32.25], [4.65, 5.76, 30.25], [3.66, 7.69, 30.09], [4.64, 0.65, 40.66], [5.66, 8.77, 40.74], [5.65, 8.77, 38.62], [4.64, 0.65, 38.63], [4.64, 0.65, 36.5], [5.66, 8.77, 36.51], [5.64, 8.76, 34.38], [4.64, 0.64, 34.37], [4.58, 0.57, 32.21], [5.65, 8.76, 32.2], [5.68, 8.62, 29.99], [4.65, 0.69, 30.03], [5.65, 3.69, 40.66], [6.67, 1.66, 40.74], [6.67, 1.66, 38.62], [5.65, 3.69, 38.63], [5.65, 3.69, 36.5], [6.67, 1.66, 36.51], [6.65, 1.65, 34.41], [5.64, 3.68, 34.38], [5.62, 3.68, 32.29], [6.67, 1.64, 32.31], [6.74, 1.63, 30.38], [5.67, 3.69, 30.18], [2.61, 4.71, 40.66], [3.62, 2.68, 40.74], [3.62, 2.68, 38.62], [2.61, 4.71, 38.63], [2.61, 4.71, 36.5], [3.63, 2.68, 36.51], [3.62, 2.67, 34.38], [2.6, 4.72, 34.38], [2.6, 4.76, 32.27], [3.6, 2.66, 32.23], [3.54, 2.63, 30.19], [2.56, 4.75, 30.17]], "relaxed_positions_A": [[9.06, 6.18, 7.26], [4.91, 7.55, 8.78], [9.81, 7.58, 8.47], [2.46, 0.05, 9.0], [8.01, 5.12, 8.67], [1.59, 8.31, 8.91], [9.25, 3.57, 9.47], [6.76, 7.0, 9.02], [3.76, 1.6, 9.36], [3.71, 6.11, 9.56], [8.89, 9.05, 9.55], [6.85, 0.97, 9.56], [6.5, 4.15, 9.75], [1.1, 1.17, 10.01], [9.12, 6.37, 10.14], [4.01, 9.01, 9.86], [7.69, 7.78, 10.86], [7.72, 2.53, 10.58], [2.57, 2.4, 10.93], [2.56, 7.49, 10.81], [5.23, 0.53, 10.7], [10.04, 4.73, 11.01], [10.08, 9.92, 10.98], [5.19, 5.23, 10.9], [9.01, 1.28, 11.87], [3.97, 3.8, 11.8], [6.16, 8.99, 11.78], [1.17, 6.22, 11.82], [3.58, 1.02, 12.18], [1.59, 8.98, 12.06], [6.66, 6.25, 12.12], [8.54, 3.94, 12.24], [3.91, 6.59, 12.26], [6.3, 1.67, 12.24], [8.94, 8.68, 12.4], [1.24, 3.5, 12.17], [2.58, 5.07, 13.05], [7.54, 0.09, 13.04], [9.78, 2.54, 13.4], [0.34, 7.61, 13.38], [5.43, 7.64, 13.35], [4.77, 2.49, 13.4], [7.59, 5.09, 13.71], [2.55, 10.12, 13.7], [6.28, 3.51, 14.48], [3.87, 8.58, 14.48], [1.2, 1.57, 14.48], [8.95, 6.64, 14.48], [6.64, 9.04, 14.57], [8.58, 1.11, 14.57], [3.51, 3.96, 14.57], [1.57, 6.19, 14.57], [1.11, 8.95, 14.93], [6.19, 6.28, 14.93], [3.96, 1.2, 14.93], [9.04, 3.87, 14.93], [2.54, 2.54, 15.9], [2.54, 7.61, 15.9], [7.61, 7.61, 15.9], [7.61, 2.54, 15.9], [0.0, 5.42, 15.9], [5.08, 9.81, 15.9], [5.08, 4.73, 15.9], [0.0, 0.34, 15.9], [3.96, 6.28, 16.87], [9.04, 8.95, 16.87], [1.11, 3.87, 16.87], [6.19, 1.2, 16.87], [8.58, 6.19, 17.24], [6.64, 3.96, 17.24], [1.57, 1.11, 17.24], [3.51, 9.04, 17.24], [8.95, 1.57, 17.33], [1.2, 6.64, 17.33], [3.87, 3.51, 17.33], [6.28, 8.58, 17.33], [7.61, 0.0, 18.1], [2.54, 5.08, 18.1], [4.73, 7.61, 18.44], [5.42, 2.54, 18.44], [0.34, 2.54, 18.44], [9.81, 7.61, 18.44], [2.54, 0.0, 18.78], [7.61, 5.08, 18.78], [1.2, 8.58, 19.55], [8.95, 3.51, 19.55], [6.28, 6.64, 19.55], [3.87, 1.57, 19.55], [1.57, 3.96, 19.64], [3.51, 6.19, 19.64], [8.58, 9.04, 19.64], [6.64, 1.11, 19.64], [6.19, 3.87, 20.01], [1.11, 1.2, 20.01], [9.04, 6.28, 20.01], [3.96, 8.95, 20.01], [7.61, 7.61, 20.98], [7.61, 2.54, 20.98], [2.54, 2.54, 20.98], [2.54, 7.61, 20.98], [5.08, 0.34, 20.98], [0.0, 4.73, 20.98], [0.0, 9.81, 20.98], [5.08, 5.42, 20.98], [9.04, 1.2, 21.95], [3.96, 3.87, 21.95], [6.19, 8.95, 21.95], [1.11, 6.28, 21.95], [3.51, 1.11, 22.32], [1.57, 9.04, 22.32], [6.64, 6.19, 22.32], [8.58, 3.96, 22.32], [3.87, 6.64, 22.41], [6.28, 1.57, 22.41], [8.95, 8.58, 22.41], [1.2, 3.51, 22.41], [2.53, 5.06, 23.19], [7.58, 0.0, 23.16], [9.82, 2.54, 23.47], [0.34, 7.59, 23.53], [5.36, 7.67, 23.53], [4.74, 2.51, 23.49], [7.66, 5.13, 23.84], [2.58, 10.07, 23.85], [6.28, 3.58, 24.48], [3.83, 8.52, 24.84], [1.2, 1.47, 24.44], [8.93, 6.67, 24.83], [6.51, 9.13, 24.71], [8.56, 1.15, 24.64], [3.5, 3.9, 24.72], [1.57, 6.18, 24.72], [1.13, 8.86, 25.06], [6.2, 6.35, 25.02], [4.02, 1.12, 25.06], [9.09, 3.94, 25.05], [2.52, 2.38, 25.91], [2.47, 7.67, 26.32], [7.43, 7.74, 26.03], [7.62, 2.61, 25.91], [0.09, 5.45, 26.05], [4.91, 9.76, 26.29], [5.08, 4.83, 25.9], [10.08, 0.2, 25.88], [3.87, 6.14, 26.94], [8.91, 8.89, 26.89], [1.12, 3.8, 26.91], [6.23, 1.21, 26.94], [6.66, 4.11, 27.13], [1.5, 0.93, 27.06], [3.25, 9.24, 27.78], [8.9, 1.56, 27.29], [1.14, 6.57, 27.59], [3.67, 3.17, 27.57], [6.16, 8.6, 27.59], [7.65, -0.05, 28.03], [2.55, 4.97, 28.02], [5.54, 2.72, 28.22], [0.45, 2.26, 28.19], [9.4, 4.96, 29.1], [9.71, 5.74, 40.7], [0.57, 3.71, 40.79], [0.57, 3.71, 38.66], [9.71, 5.74, 38.67], [9.71, 5.74, 36.55], [0.58, 3.71, 36.56], [0.58, 3.72, 34.45], [9.7, 5.75, 34.42], [9.68, 5.76, 32.32], [0.56, 3.75, 32.35], [0.54, 3.77, 30.41], [9.69, 5.77, 30.15], [0.57, 8.79, 40.7], [1.59, 6.76, 40.79], [1.59, 6.75, 38.66], [0.57, 8.79, 38.67], [0.57, 8.79, 36.55], [1.59, 6.76, 36.56], [1.59, 6.77, 34.43], [0.58, 8.78, 34.42], [0.65, 8.81, 32.31], [1.6, 6.8, 32.27], [1.61, 6.88, 30.22], [0.55, 8.77, 30.16], [1.59, 1.68, 40.7], [2.6, 9.8, 40.79], [2.6, 9.8, 38.66], [1.59, 1.68, 38.67], [1.59, 1.68, 36.55], [2.61, 9.8, 36.56], [2.62, 9.8, 34.44], [1.59, 1.69, 34.42], [1.63, 1.64, 32.33], [2.64, 9.8, 32.3], [2.86, 9.65, 29.55], [1.54, 1.81, 30.14], [6.66, 6.76, 40.7], [7.68, 4.73, 40.79], [7.68, 4.72, 38.66], [6.66, 6.76, 38.67], [6.66, 6.76, 36.55], [7.68, 4.73, 36.56], [7.68, 4.74, 34.43], [6.65, 6.75, 34.42], [6.66, 6.76, 32.33], [7.66, 4.73, 32.3], [7.63, 4.72, 30.25], [6.66, 6.72, 30.18], [7.68, 9.8, 40.7], [8.69, 7.77, 40.79], [8.69, 7.77, 38.66], [7.68, 9.8, 38.67], [7.68, 9.8, 36.55], [8.7, 7.77, 36.56], [8.71, 7.77, 34.44], [7.68, 9.79, 34.43], [7.65, 9.75, 32.37], [8.69, 7.77, 32.29], [8.73, 7.84, 30.3], [7.72, 9.79, 30.21], [8.69, 2.7, 40.7], [9.71, 0.67, 40.79], [9.71, 0.66, 38.66], [8.69, 2.7, 38.67], [8.69, 2.7, 36.55], [9.71, 0.67, 36.56], [9.72, 0.67, 34.45], [8.7, 2.69, 34.44], [8.69, 2.71, 32.37], [9.76, 0.65, 32.33], [9.71, 0.66, 30.38], [8.66, 2.59, 30.29], [3.62, 7.77, 40.7], [4.63, 5.74, 40.79], [4.63, 5.74, 38.66], [3.62, 7.77, 38.67], [3.62, 7.77, 36.55], [4.64, 5.74, 36.56], [4.63, 5.76, 34.44], [3.62, 7.77, 34.41], [3.62, 7.84, 32.3], [4.64, 5.73, 32.29], [4.66, 5.79, 30.29], [3.67, 7.73, 30.13], [4.63, 0.67, 40.7], [5.65, 8.79, 40.79], [5.65, 8.78, 38.66], [4.63, 0.67, 38.67], [4.63, 0.67, 36.55], [5.65, 8.79, 36.56], [5.64, 8.77, 34.44], [4.63, 0.66, 34.41], [4.57, 0.6, 32.28], [5.64, 8.78, 32.25], [5.7, 8.67, 30.14], [4.68, 0.67, 30.05], [5.65, 3.71, 40.7], [6.66, 1.68, 40.79], [6.66, 1.68, 38.66], [5.65, 3.71, 38.67], [5.65, 3.71, 36.55], [6.67, 1.68, 36.56], [6.64, 1.67, 34.45], [5.63, 3.69, 34.43], [5.63, 3.72, 32.35], [6.67, 1.66, 32.35], [6.72, 1.63, 30.43], [5.66, 3.72, 30.21], [2.6, 4.73, 40.7], [3.62, 2.7, 40.79], [3.62, 2.69, 38.66], [2.6, 4.73, 38.67], [2.6, 4.73, 36.55], [3.62, 2.7, 36.56], [3.63, 2.69, 34.43], [2.6, 4.74, 34.42], [2.61, 4.78, 32.34], [3.59, 2.68, 32.27], [3.54, 2.69, 30.27], [2.57, 4.77, 30.2]], "largest_force_eV_per_A": 0.034}, "notes_on_the_results": {"warnings": ["Alone, the slab of In₂O₃ has states deep in its gap, as a face that isn't fully reconstructed does. Its bare levels, the dipole and the work may therefore be far from a real surface's, and so may the line-up where the crystals hardly bond.", "The Fermi level has reached r²SCAN's own conduction band, whose carriers hold it back, so the barriers are less sure. The edges are read just behind the relaxed atoms.", "A negative barrier's size isn't reliable, since the edges were corrected after the charge had settled, and the k-mesh misses the band's extremum. It means that there is little or no barrier, and that the other is about the gap.", "The joined cell has rearranged, moving an atom of O in In₂O₃ by 2.6 Å, and another search could end elsewhere.", "The crystals have begun to react or mix, and the values include that. These atoms have lost at least half of their shortest bonds to their own crystal, and are bonded to the other: 1 O of In₂O₃ (from In to C).", "Alone, the slab of In₂O₃ has rearranged, moving an atom of O by 2.9 Å. Its bare levels are that slab's, and the work is measured against it.", "The method joins the film to the table's slab again only where under 0.5 J/m² of work is left, so this joined cell is the search's own, and may not be the lowest. A lower one would have a higher work, and could have another line-up and dipole.", "The comparison with measurements had each search's own bare slabs and joined cell, so it doesn't test a work that is found this way."]}, "run_times": ["structure search with the learned potential PET-MAD and D3 (280 atoms): 1,506 s on 16 vCPUs (AMD EPYC).", "r²SCAN+rVV10 potentials and edges of a bulk crystal in our DFT code (40 atoms): 42 s on 16 vCPUs (Intel Xeon).", "HSE06 band edges of a bulk crystal in our DFT code (40 atoms): 15 s on 60 vCPUs (AMD EPYC).", "r²SCAN+rVV10 relaxation of a slab in our DFT code, 5 runs (120 to 280 atoms): 63 to 809 s each on 16 vCPUs (AMD EPYC, Intel Xeon).", "r²SCAN+rVV10 single point of a slab in our DFT code, 2 runs (280 atoms): 548 to 620 s each on 60 vCPUs (Intel Xeon).", "r²SCAN+rVV10 single point of a slab in our DFT code, 3 runs (120 to 160 atoms): 141 to 242 s each on 16 vCPUs (AMD EPYC).", "r²SCAN+rVV10 single point of the table's slab in our DFT code (160 atoms): 214 s on 16 vCPUs (AMD EPYC).", "HSE06 band edges of In₂O₃, at listed points and over the zone, in our DFT code (40 atoms): 23 s on 16 vCPUs (Intel Xeon)."]}